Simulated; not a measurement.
{"property": "cleavage with guests", "host": "TiN", "host_structure": "rock-salt", "plane": "(1 0 0)", "guest": "Fe on Ti sites", "coverage": "2.79 per nm², which is 1 in 4 of the plane's own cells", "series": ["The cleavage of rock-salt TiN on (1 0 0), with guests on Ti sites, 1 in 4 cells", "The cleavage of rock-salt TiN on (1 0 0), with Fe on Ti sites"], "definition": "The guests lie in an ordered sheet at the cut. The work of separation is the energy to part the crystal at a cut, per unit area, and so is the sum of the two new faces' energies. The rigid one moves the two sides apart with no atom relaxed, and the traction is its slope with the opening. The relaxed work's change for each guest is the guest's energy on the new face less that in the crystal, which is the segregation energy in Rice and Wang's theory of embrittlement. A negative one weakens the crystal. The number of guests is fixed, as in a fast fracture, and every cell is neutral. The relaxed work takes them from their lowest form in the crystal to their lowest on a face, and the rigid one parts the crystal as it has relaxed around them. The rigid values are those of one cut. The cut one layer further along, or one that leaves the guests on the other half, can be weaker. Other defects of the same atoms in the crystal, such as an interstitial guest beside a vacancy, weren't searched, and may be lower. The z axis is the plane's normal, so a slab's upper face is (1 0 0).", "method": "r²SCAN in VASP 6.6.1 (a patched build), on 48 sites that are 12.7 Å thick, in a cell of 5.98 × 5.98 Å, with about 12.5 Å of vacuum once they're apart. The learned potential PET-MAD ranked the plane's cuts, of which r²SCAN's lowest was taken, and searched the clean faces for a reconstruction in this cell. It then relaxed the guest from the faces' outermost Ti sites, and from each sort of Ti site in the crystal, in 22 relaxations. r²SCAN relaxed the lowest forms, and every value and structure here is DFT's. In the crystal the plane's lattice and the cell's lean were held, and its height relaxed on the coarser mesh, so the traction at no opening isn't quite zero. The guest started from 9 and 3 μB, which VASP spreads over all its valence electrons, so that its d shell gets under half. In the guest's relaxations, the host's own atoms were given moments only on a face whose clean form has some. Proposed forms in which a layer peels off were left out, since in a metastable crystal they begin another phase. So were clean faces on which the search's heat or hard shakes had put an atom on another element's site, or sunk one metal below another, which takes diffusion. The slab's middle, with 16 of its atoms, was held as in the crystal. The rest was relaxed on 16 k-points, and the energy is on 49 k-points, with Methfessel–Paxton smearing of 0.2 eV and, where its faces differ, a dipole correction. A relaxation had that only if the slab has a gap and its two vacuum levels differ by over 1 eV. The closed cell has the same points in the plane, and its cut was opened by lengthening its third vector, with fewer points along that as it opens, which can move the curve's tail by up to 3% of the work. All values are from plane waves to 600 eV and the PAW datasets Ti_sv_GW, N_GW_new and Fe_sv_GW. Stresses were corrected for the basis's Pulay stress. Moments, parallel on each face, were tried on any d elements among the atoms that lose bonds, and then also on any C or N that loses about three or more. A magnetic state is given if it's over 4 meV lower, so where moments are just setting in, a traction can be too high by a few per cent of the peak. PBEsol, RPBE and r²SCAN+rVV10 repeated the key energies, and the traction at r²SCAN's peak, as single points on its structures, strained to their own lattices, but for r²SCAN+rVV10, which is on r²SCAN's. The other functionals had the starting moments of r²SCAN's magnetic states, and tried no others. Bader's charges are from critic2. Neighbours are listed out to 2.58 Å, or to 1.22 times the nearest one's distance if that is more, and gaps are those on the k-mesh. There is no spin–orbit coupling, zero-point motion or temperature.", "known_errors": "Values of this sort haven't been checked against measurements. In a few tests, a finer k-mesh, a thicker slab or single points in a second code, our DFT code, moved a guest's change in the relaxed work by about 0.01 eV, or under 1% of its cell's work. A harder search of 9 random cases moved none by over 0.01 eV. Those forms are included, but a face, or a guest on a site, may have a lower one too. The changes in the rigid work and the traction depend far more on the guest's form, and on how it lies to the cut: with N in AlN, two equally low forms give the first as 0.0 and −1.0 eV. ", "change_in_the_relaxed_work_eV_per_guest": {"r2SCAN": -0.2, "PBEsol": -0.2, "RPBE": -0.19, "r2SCAN+rVV10": -0.21}, "agreement_on_that_change": "The methods agree on the sign. They span 0.02 eV, or 10% of their mean size.", "change_in_the_relaxed_work_percent": {"r2SCAN": -3.1, "PBEsol": -3.0, "RPBE": -4.1, "r2SCAN+rVV10": -2.7}, "change_in_the_rigid_work_eV_per_guest": {"r2SCAN": -0.23, "PBEsol": -0.24, "RPBE": -0.24, "r2SCAN+rVV10": -0.23}, "change_in_the_peak_traction_percent": {"r2SCAN": -3.6, "PBEsol": -3.4, "RPBE": -4.0, "r2SCAN+rVV10": -3.4}, "agreement_on_the_traction's_change": "The methods agree on the sign. They span 0.6 percentage points, or 17% of their mean size.", "relaxed_work_of_separation_J_per_m2": {"with_guests": {"r2SCAN": 2.87, "PBEsol": 2.89, "RPBE": 1.96, "r2SCAN+rVV10": 3.48}, "clean": {"r2SCAN": 2.96, "PBEsol": 2.98, "RPBE": 2.04, "r2SCAN+rVV10": 3.58}}, "peak_traction_GPa": {"with_guests": {"r2SCAN": 30.9, "PBEsol": 32.4, "RPBE": 25.9, "r2SCAN+rVV10": 32.8}, "clean": {"r2SCAN": 32.0, "PBEsol": 33.5, "RPBE": 26.9, "r2SCAN+rVV10": 34.0}}, "cut": {"bonds_broken_in_the_cell": "8 Ti–N of 2.12 Å", "outermost_atoms": "4 Ti + 4 N on both faces", "gap_between_its_atomic_planes_ang": 2.12}, "perfect_crystal_r2SCAN": {"space_group": "Fm-3m (225)", "conventional_cell_to_which_the_indices_refer": {"a_ang": 4.231}, "atoms": [{"element": "Ti", "neighbours_ang": "6 N at 2.116", "bader_charge_e": 1.83}, {"element": "N", "neighbours_ang": "6 Ti at 2.116", "bader_charge_e": -1.83}]}, "guest_in_the_crystal_r2SCAN": {"distance_from_the_cut's_middle_ang": 1.05, "neighbours_ang": "4 N at 2.147, 2 N at 2.161", "bader_charge_e": 1.25, "moment_muB": 3.37, "expansion_along_the_normal_on_the_coarser_mesh_ang": 0.03, "that_on_the_finer_mesh_estimated_from_its_remaining_stress_ang": -0.01, "starts_on_the_coarser_mesh": [{"start": "one of the search's, from 9 μB on the guest", "ended": "as the one given"}, {"start": "one of the search's, from 3 μB on the guest", "energy_eV": 0.0}], "structure": {"cell_ang": [[5.984, 0.0, 0.0], [0.0, 5.984, 0.0], [0.0, 0.0, 12.722]], "atoms_ang": ["Ti 3.002 3.002 1.041", "N -1.496 1.496 1.051", "Ti 4.488 4.488 3.218", "N 0.001 2.991 3.175", "Ti 5.982 5.982 5.301", "N 1.496 4.488 5.301", "Ti 7.480 7.480 7.428", "N 2.991 5.985 7.426", "Ti 8.987 8.987 9.560", "N 4.488 7.480 9.550", "N 6.006 8.954 11.661", "Ti 3.002 5.974 1.041", "N -1.496 4.488 1.101", "Ti 4.488 7.480 3.169", "N 0.001 5.985 3.175", "Ti 5.982 8.978 5.301", "N 1.496 7.480 5.301", "Ti 7.480 10.472 7.433", "N 2.991 8.975 7.426", "Ti 8.987 11.958 9.560", "N 4.488 10.472 9.501", "Ti 10.472 13.464 11.661", "N 6.006 11.990 11.661", "Ti 5.974 3.002 1.041", "N 1.496 1.496 1.053", "Ti 7.480 4.488 3.169", "N 2.991 2.991 3.175", "Ti 8.978 5.982 5.301", "N 4.488 4.488 5.301", "Ti 10.472 7.480 7.433", "N 5.985 5.985 7.426", "Ti 11.958 8.987 9.560", "N 7.480 7.480 9.548", "Ti 13.464 10.472 11.661", "N 8.954 8.954 11.661", "Ti 5.974 5.974 1.041", "N 1.496 4.488 1.051", "Ti 7.480 7.480 3.174", "N 2.991 5.985 3.175", "Ti 8.978 8.978 5.301", "N 4.488 7.480 5.301", "Ti 10.472 10.472 7.384", "N 5.985 8.975 7.426", "Ti 11.958 11.958 9.560", "N 7.480 10.472 9.550", "Ti 13.464 13.464 11.661", "N 8.954 11.990 11.661", "Fe 10.472 10.472 11.661"]}}, "guest_on_a_face_r2SCAN": {"face": "upper", "height_over_the_host's_outermost_atom_ang": -0.14, "neighbours_ang": "1 N at 2.053, 4 N at 2.172", "bader_charge_e": 1.22, "moment_muB": 3.38, "work_function_eV": {"upper_face": 3.03, "lower_face": 2.76}, "moment_muB_per_cell": 3.7, "starts_on_the_coarser_mesh": [{"start": "one of the search's, from 9 μB on the guest", "ended": "as the one given"}, {"start": "one of the search's, from 3 μB on the guest", "energy_eV": 0.0}], "structure": {"cell_ang": [[5.984, 0.0, 0.0], [0.0, 5.984, 0.0], [0.0, 0.0, 23.1]], "atoms_ang": ["Ti 2.992 2.991 6.372", "N -1.495 1.495 6.196", "Ti 4.489 4.487 8.399", "N 0.000 2.991 8.356", "Ti 5.985 5.983 10.481", "N 1.497 4.487 10.481", "Ti 7.481 7.479 12.597", "N 2.993 5.983 12.597", "Ti 9.007 9.006 14.712", "N 4.489 7.479 14.730", "N 6.021 8.939 16.853", "Ti 2.992 5.984 6.372", "N -1.495 4.487 6.214", "Ti 4.489 7.479 8.370", "N 0.000 5.983 8.356", "Ti 5.985 8.976 10.481", "N 1.497 7.479 10.481", "Ti 7.481 10.472 12.597", "N 2.993 8.976 12.597", "Ti 9.007 11.937 14.712", "N 4.489 10.472 14.656", "Ti 10.473 13.464 16.706", "N 6.021 12.004 16.853", "Ti 5.985 2.991 6.372", "N 1.497 1.495 6.210", "Ti 7.481 4.487 8.370", "N 2.993 2.991 8.356", "Ti 8.977 5.983 10.481", "N 4.489 4.487 10.481", "Ti 10.473 7.479 12.597", "N 5.985 5.983 12.597", "Ti 11.938 9.006 14.712", "N 7.481 7.479 14.732", "Ti 13.465 10.472 16.706", "N 8.940 8.939 16.853", "Ti 5.985 5.984 6.372", "N 1.497 4.487 6.196", "Ti 7.481 7.479 8.399", "N 2.993 5.983 8.356", "Ti 8.977 8.976 10.481", "N 4.489 7.479 10.481", "Ti 10.473 10.472 12.597", "N 5.985 8.976 12.597", "Ti 11.938 11.937 14.712", "N 7.481 10.472 14.730", "Ti 13.465 13.464 16.705", "N 8.940 12.004 16.853", "Fe 10.473 10.472 16.709"]}}, "clean_slab_r2SCAN": {"work_function_eV": 2.76, "largest_move_from_the_crystal's_sites_ang": 0.13}, "rigid_opening_with_guests_r2SCAN": {"columns": ["opening_ang", "energy_J_per_m2", "traction_GPa", "largest_moment_muB"], "rows": ["0 | 0.0 | 0.53 | 3.37", "0.25 | 0.459 | 28.6 | 3.42", "0.38 | 0.853 | 30.9 | 3.42", "0.45 | 1.071 | 30.6 | 3.42", "0.65 | 1.649 | 26.5 | 3.41", "0.9 | 2.227 | 19.3 | 3.39", "1.4 | 2.893 | 8.16 | 3.38", "2.2 | 3.274 | 2.43 | 3.39", "apart | 3.538 | – | 3.36"]}, "rigid_opening_clean_r2SCAN": {"columns": ["opening_ang", "energy_J_per_m2", "traction_GPa"], "rows": ["0 | 0.0 | -0.44", "0.25 | 0.461 | 29.4", "0.38 | 0.867 | 32.0", "0.45 | 1.091 | 31.7", "0.65 | 1.693 | 27.5", "0.9 | 2.293 | 19.7", "1.4 | 2.967 | 8.1", "2.2 | 3.341 | 2.48", "apart | 3.642 | –"]}, "run_times": ["r²SCAN relaxation of the crystal, in VASP (2 atoms): 165 s on 16 vCPUs (AMD EPYC).", "a search of cuts and their faces on the learned potential PET-MAD (12 atoms): 107 s on 16 vCPUs (AMD EPYC).", "r²SCAN relaxation of a slab, in VASP (12 atoms): 545 s on 16 vCPUs (AMD EPYC).", "r²SCAN trial of moments, in VASP (12 atoms): 229 s on 16 vCPUs (AMD EPYC).", "r²SCAN relaxation of a slab, from a shake, in VASP (12 atoms): 554 s on 16 vCPUs (AMD EPYC).", "a search of faces in a wider cell on the learned potential PET-MAD (48 atoms): 321 s on 16 vCPUs (Intel Xeon).", "r²SCAN relaxation of a slab, in VASP, 4 runs (48 atoms): 872 to 6,330 s each on 32 vCPUs (AMD EPYC, Intel Xeon).", "r²SCAN trial of moments, in VASP (48 atoms): 2,913 s on 32 vCPUs (Intel Xeon).", "r²SCAN relaxation of a slab, from a shake, in VASP (48 atoms): 5,704 s on 32 vCPUs (AMD EPYC).", "a search of a guest's sites on the learned potential PET-MAD (48 atoms): 94 s on 16 vCPUs (AMD EPYC).", "r²SCAN single point of the closed cell, in VASP, 3 runs (48 atoms): 550 to 2,445 s each on 32 vCPUs (AMD EPYC, Intel Xeon).", "r²SCAN single point of a slab, in VASP, 4 runs (48 atoms): 1,246 to 8,264 s each on 32 vCPUs (AMD EPYC, Intel Xeon).", "r²SCAN single point of a partly opened cut, in VASP, 14 runs (48 atoms): 1,001 to 6,809 s each on 32 vCPUs (AMD EPYC, Intel Xeon).", "PBEsol relaxation of the crystal, in VASP (2 atoms): 27 s on 16 vCPUs (AMD EPYC).", "PBEsol single point of the closed cell, in VASP, 2 runs (48 atoms): 704 to 1,915 s each on 32 vCPUs (AMD EPYC).", "PBEsol single point of a slab, in VASP, 4 runs (48 atoms): 696 to 2,359 s each on 32 vCPUs (AMD EPYC).", "PBEsol single point of a partly opened cut, in VASP, 2 runs (48 atoms): 617 to 2,280 s each on 32 vCPUs (AMD EPYC, Intel Xeon).", "RPBE relaxation of the crystal, in VASP (2 atoms): 20 s on 16 vCPUs (AMD EPYC).", "RPBE single point of the closed cell, in VASP, 2 runs (48 atoms): 833 to 1,901 s each on 32 vCPUs (AMD EPYC).", "RPBE single point of a slab, in VASP, 4 runs (48 atoms): 942 to 2,673 s each on 32 vCPUs (AMD EPYC).", "RPBE single point of a partly opened cut, in VASP, 2 runs (48 atoms): 990 to 1,929 s each on 32 vCPUs (AMD EPYC, Intel Xeon).", "r²SCAN+rVV10 single point of the closed cell, in VASP, 2 runs (48 atoms): 923 to 2,252 s each on 32 vCPUs (AMD EPYC).", "r²SCAN+rVV10 single point of a slab, in VASP, 4 runs (48 atoms): 1,050 to 3,527 s each on 32 vCPUs (AMD EPYC).", "r²SCAN+rVV10 single point of a partly opened cut, in VASP, 2 runs (48 atoms): 1,867 to 3,121 s each on 32 vCPUs (AMD EPYC).", "r²SCAN relaxation of the crystal with its guest, in VASP, 3 runs (48 atoms): 4,081 to 6,531 s each on 32 vCPUs (AMD EPYC)."]}